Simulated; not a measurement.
{"formula": "Sr2Si2Se5", "space_group": "P2_1/c", "property": "Bader charges", "method": {"name": "r²SCAN+rVV10, with Bader's analysis of the density", "program": "our DFT code", "known_error": "In our tests on over 100 crystals, our DFT code's and VASP's mean charges of an element differed by 0.01 e in the median, and by about 0.3 e at most, in perchlorates, where our DFT code's match a calculation with all the electrons."}, "notes": ["Sites are numbered by element in the order of the structure's list, and are given only where an element's atoms differ by 0.05 e or more.", "A Bader charge is not an oxidation state: in a salt it's usually smaller, and in an alloy it also counts how the atoms share the space.", "Our own script averages the atoms' charges, and gives any maximum of the density on a bond between two like atoms of a non-metal or metalloid to those atoms.", "The remaining notes are on the crystal's structure and ground state.", "The gap in r²SCAN+rVV10 is typically 20 to 30% too narrow, by our tests."], "structure": {"cell": {"a": 8.367, "b": 12.18, "c": 12.033, "beta": 130.97}, "sites": [["Sr", "4e", 0.0165, 0.1614, 0.4681], ["Sr", "4e", 0.4546, 0.6987, 0.521], ["Si", "4e", 0.161, 0.0507, 0.1583], ["Si", "4e", 0.49, 0.0174, 0.6911], ["Se", "4e", 0.0735, 0.2001, 0.2193], ["Se", "4e", 0.0937, 0.0845, 0.9386], ["Se", "4e", 0.2602, 0.5557, 0.9646], ["Se", "4e", 0.3311, 0.5086, 0.2872], ["Se", "4e", 0.4732, 0.7055, 0.7935]], "relaxed_in": "r²SCAN+rVV10", "starting_structure": "a guess, made by putting other elements into another crystal's structure, and relaxing or resizing it with learned potentials"}, "values": {"mean_charges_e": {"Sr": 1.54, "Si": 1.65, "Se": -1.27}, "charges_of_unlike_sites_e": {"Si1": 1.54, "Si2": 1.76, "Se1": -1.31, "Se2": -1.19, "Se3": -1.26, "Se4": -1.3, "Se5": -1.31}, "mean_basin_volumes_Å3": {"Sr": 19.5, "Si": 11.0, "Se": 34.1}}, "ground_state": {"method": "r²SCAN+rVV10", "program": "our DFT code", "energy_above_hull_meV_per_atom": 0, "magnetic_order": "none"}, "run_times": {"this_property": ["Our DFT code, r²SCAN+rVV10 single point with Bader charges (36 atoms, 54 k-points): 52 s on 16 vCPUs (AMD EPYC)."]}}